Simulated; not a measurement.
{"series": "Defects on a site of O in β-Ga2O3, at the charge -1", "what_changes": "the guest", "about": "These values are gathered from the members' own records, and the series may have further members that aren't given here. A pair of members is compared in the methods that have both. The methods disagree on it if two put it in opposite orders, each by more than any stated margin, and it's otherwise too close to tell if one is within that margin. Signs are counted likewise. A percentage is null where the mean size is within the margin. Agreement between methods doesn't show that they're right.", "quantities": [{"quantity": "the relaxation volume with the Fermi level tied to the valence band's edge, in Å³", "methods_and_checks": ["Plane-wave PAW DFT, from supercells' stresses, with each method on its own lattice. Against measurements, and as a share of their mean size, HSE06 missed the volumes of 12 dopants in Si, Ge, GaAs and diamond by 20% on average, the pressure shifts of 16 levels in Si, Ge, GaAs and InP by 19%, and the traceless dipoles of 6 defects in Si and diamond by 26%, with every clear sign right. Most of those levels' shifts are largely the band's own. No other host was checked, and so no oxide or nitride."], "members": [{"member": "As on a site of O", "HSE06": 18.7, "DD-r²SCAN": 18.2, "r²SCAN": 18.9}, {"member": "C on a site of O", "HSE06": 6.1, "DD-r²SCAN": 5.9, "r²SCAN": 6.1}, {"member": "N on a site of O", "HSE06": 3.8, "DD-r²SCAN": 3.8, "r²SCAN": 3.9}, {"member": "P on a site of O", "HSE06": 15.0, "DD-r²SCAN": 14.9, "r²SCAN": 15.3}], "agreement": {"margin": 0.7, "all methods": {"on_each_member's_sign": {"agree": 4, "disagree": 0}, "on_each_pair's_order": {"agree": 6, "disagree": 0}}, "DD-r²SCAN against HSE06": {"on_each_member's_sign": {"agree": 4, "disagree": 0}, "on_each_pair's_order": {"agree": 6, "disagree": 0}, "mean_difference": -0.2, "mean_absolute_difference_as_percent_of_the_mean_size": 1.8, "mean_absolute_difference_in_changes_between_members_as_percent_of_their_mean_size": 3.0}, "r²SCAN against HSE06": {"on_each_member's_sign": {"agree": 4, "disagree": 0}, "on_each_pair's_order": {"agree": 6, "disagree": 0}, "mean_difference": 0.15, "mean_absolute_difference_as_percent_of_the_mean_size": 1.4, "mean_absolute_difference_in_changes_between_members_as_percent_of_their_mean_size": 1.9}}}]}